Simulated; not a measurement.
{"formula": "HfNi5Sb", "space_group": "P4/mmm", "property": "plasma frequency and Fermi velocity", "method": {"name": "r²SCAN", "program": "The DFT code and BoltzTraP2 26.3.1", "known_error": "In our tests on 28 metals, its plasma frequencies missed the measured ones by 13% in the median and were mostly too high, most of all in the magnets Fe and FeSn, at 1.7 and 2.6 times the measured."}, "notes": ["BoltzTraP2 interpolated the bands from 196 irreducible k-points. The sums over the Fermi surface are at 300 K, without spin–orbit coupling. The plasma frequency is Drude's, unscreened. All electrons are taken to have one mean free path λ, which isn't calculated. Correlations that make electrons heavier are left out."], "structure": {"cell": {"a": 3.688, "c": 7.215}, "sites": [["Hf", "1a", 0, 0, 0], ["Ni", "1c", 0.5, 0.5, 0], ["Ni", "4i", 0, 0.5, 0.2556], ["Sb", "1d", 0.5, 0.5, 0.5]], "relaxed_in": "r²SCAN", "starting_structure": "a guess, made by putting other elements into a known structure and scaling its cell"}, "values": {"plasma_frequency_eV": 2.3, "rms_fermi_velocity_1e5_m_per_s": 2.4, "resistivity_times_mean_free_path_1e-16_ohm_m2": 25.6, "lowest_plasma_frequency_eV": 1.98, "highest_plasma_frequency_eV": 2.45, "resistivity_times_mean_free_path_along_best_axis_1e-16_ohm_m2": 22.4, "resistivity_times_mean_free_path_along_worst_axis_1e-16_ohm_m2": 35.9}, "ground_state": {"method": "r²SCAN", "program": "dft", "energy_above_hull_meV_per_atom": 112, "magnetic_order": "none"}, "notes_on_the_results": {"notes": ["The plasma frequency is 2.45 eV in the ab plane and 1.98 along c, with a root mean square of 2.30. On their own k-mesh, these sums have 0.49 states per eV and atom at the Fermi level.", "The resistivity times λ is 22.4 × 10⁻¹⁶ Ω m² in the ab plane and 35.9 along c, with a harmonic mean of 25.6."]}, "run_times": {"this_property": ["r²SCAN single point with band energies, 2 runs (7 atoms, 432 k-points): 15 s (bands at 90 k-points) and 20 s (bands at 196 k-points) on 4 vCPUs (AMD EPYC).", "r²SCAN single point with band energies (7 atoms, 432 k-points, bands at 320 k-points): 14 s on 16 vCPUs (AMD EPYC).", "BoltzTraP2, band interpolation and Boltzmann transport, 2 runs (7 atoms): 5 s (5 bands, 90 irreducible k-points) and 6 s (6 bands, 196 irreducible k-points) on 4 vCPUs (AMD EPYC).", "Together these used 6.8 vCPU-minutes."]}}